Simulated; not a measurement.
{"reaction": "IrF6 + GeH2 → Ir(GeH2F)F5", "what": "Insertion in the gas: GeH2 inserts into the Ir–F bond.", "about": "One reaction of two uncharged molecules in the gas. The first is a precursor for atomic layer or chemical vapour deposition, a fragment of one or the product of its earlier exchanges, and the other a co-reactant, etchant, by-product or radical that it may meet. Such reactions run where doses overlap, and are only analogues of those on a surface. The reaction was listed by rule, so the same pair may react faster in another way, and its molecules may never have been made. Each is taken as a monomer, though some, such as BH3 and many of Al's, dimerise. Formulas show which atoms are joined, and no multiple bonds.", "method": {"program": "PySCF 2.15.1, in Gaussian basis sets with density fitting. Elements beyond Kr have scalar-relativistic core potentials, and lighter ones no relativity.", "search": "The learned potential OrbMol-v2 searched each molecule's shapes, conformers and spins. It sought the path from random guesses with the bonds half made, and by drawing the free molecules together, and followed each saddle down on both sides. Isomers of one complex are taken to interconvert freely.", "structures": "The lowest few forms of each molecule and the lowest path's saddles were relaxed in ωB97X-D3(BJ), in def2-TZVP with def2-SVP on C and H. So were that path's intermediates, and the reactants' complex and the deepest one where the potential binds them by over 34 kJ/mol, in one whole spin. That functional also gave the harmonic vibrations (by finite differences), the dipoles, the Mayer bond orders and the Hirshfeld charges, whose free atoms are spherical, spin-restricted Hartree–Fock ones."}, "no_result": "No minimum was found in which Ir(GeH2F)F5 stays as it's written. In ωB97X-D3(BJ) the lowest of its 6 starts relaxed to a form in which a new F–Ge bond has formed and a ligand has left the Ir. So no path was sought.", "run_times": ["search over shapes, conformers and spins, with the learned potential OrbMol-v2, 3 runs (3 to 10 atoms): 9 to 57 s each on 4 vCPUs (Intel Xeon).", "ωB97X-D3(BJ) relaxations and vibrations, and single points in four functionals, in PySCF (7 atoms): 3,245 s on 16 vCPUs (AMD EPYC).", "ωB97X-D3(BJ) relaxations and vibrations, and single points in four functionals, in PySCF (3 atoms): 19 s on 4 vCPUs (AMD EPYC).", "ωB97X-D3(BJ) relaxations and vibrations, and single points in four functionals, in PySCF (10 atoms): 16,145 s on 8 vCPUs (AMD EPYC)."]}